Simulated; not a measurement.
{"series": "Clusters of 2 atoms on α-cristobalite SiO₂(101) with 4.9 F per nm²", "what_changes": "the metal", "about": "These values are gathered from the members' own records, and the series may have further members that aren't given here. A pair of members is compared in the methods that have both. The methods disagree on it if two put it in opposite orders, each by more than any stated margin, and it's otherwise too close to tell if one is within that margin. Signs are counted likewise. A percentage is null where the mean size is within the margin. Agreement between methods doesn't show that they're right.", "quantities": [{"quantity": "heaped less flat, for the whole cluster (positive if flat is lower), in eV", "methods_and_checks": ["Slab DFT in our DFT code, on the lowest flat and heaped clusters that a search with learned potentials and DFT found. Each semilocal method relaxed those, and any hybrid's or VASP's values are single points. A positive binding is a gain. One that breaks or much stretches a bond of the slab counts as reacted, and is used only where no other was found, or where most clusters react. A cluster is heaped if an atom sits on top of others, or stands over 1.2 Å above one and clearly further from the slab, so an upright one counts. Any other is called flat, and can be tilted, puckered or even three-dimensional. Either may be a saddle. This method missed our own marks against measurements. In r²SCAN+rVV10, dimers' binding on metals had a median error of 47% (0.09 eV; always guessing the measured median gives 34%), too strong in 6 of 14, with the right sign in 10 of 11 changes over 0.1 eV. Lone atoms' binding, nearly all on metals, had a median error of 26% (0.53 eV; always guessing the measured median gives 15%), too strong in 21 of 26, with the right sign in 48 of 62 changes over 0.1 eV. Whether the flat cluster of six is the lower gave the observed wetting in 50 of 59 pairs, and wrongly said 'wets' in 9 and 'does not wet' in 0, while guessing that metals alone are wetted gets 50. No nitride, silica or passivated face was among these. The search can miss a form's lowest cluster, and the slab, its mesh or a sheet's cell can be too small. A search of twice the effort from another seed, on 25 random pairs whose surface mostly stays intact, ended over 0.1 eV lower for 8 of 129 structures and as much higher for 1 (by at most 1.2 eV, or 11% of that one's binding against free atoms). It found 6 forms that the first hadn't, and missed 3. With a denser mesh (and a metal one layer thicker) or a wider sheet, the binding per atom of 12 clusters of four against free atoms moved by at most 0.09 eV (2%). Heaped less flat moved by at most 0.11 eV (10% of its mean size), but for one case whose new search missed the lowest heap, by 2.0 eV."], "members": [{"member": "Ag", "r²SCAN+rVV10": 0.0, "PBEsol": -0.01, "HSE06+D3(BJ)": 0.01}, {"member": "Au", "r²SCAN+rVV10": -0.1, "PBEsol": -0.13, "rev-vdW-DF2": -0.08, "HSE06+D3(BJ)": -0.06}, {"member": "Co", "note": "Its flat form's atoms differ in height by 1.3 Å, so that form isn't a level layer.", "r²SCAN+rVV10": 0.31, "PBEsol": 0.42, "rev-vdW-DF2": 0.14, "HSE06+D3(BJ)": -0.03}, {"member": "Cu", "r²SCAN+rVV10": -0.11, "PBEsol": -0.13, "rev-vdW-DF2": -0.06, "HSE06+D3(BJ)": -0.04}, {"member": "Ir", "note": "A reacted structure lies 0.8 eV lower in r²SCAN+rVV10. Its own record lists doubts.", "r²SCAN+rVV10": 0.21, "PBEsol": 0.23, "rev-vdW-DF2": 0.05, "HSE06+D3(BJ)": 0.08}, {"member": "Mo", "note": "Its own record lists doubts.", "r²SCAN+rVV10": 0.12, "PBEsol": 0.08, "HSE06+D3(BJ)": 0.13}, {"member": "Nb", "note": "Its flat form's atoms differ in height by 1.0 Å, so that form isn't a level layer. A reacted structure lies 1.0 eV lower in r²SCAN+rVV10. Its own record lists doubts.", "r²SCAN+rVV10": 0.92, "PBEsol": 0.98, "HSE06+D3(BJ)": 0.77}, {"member": "Ni", "note": "Its flat form's atoms differ in height by 1.0 Å, so that form isn't a level layer. Its own record lists doubts.", "r²SCAN+rVV10": 0.28, "PBEsol": 0.23, "rev-vdW-DF2": 0.02, "HSE06+D3(BJ)": 0.25}, {"member": "Pd", "note": "Its own record lists doubts.", "r²SCAN+rVV10": 0.38, "PBEsol": 0.67, "rev-vdW-DF2": 0.34, "HSE06+D3(BJ)": 0.14}, {"member": "Re", "note": "Its heaped form reaches 1.7 Å deeper than the flat one, into the surface or a hollow of it, and so isn't a mound on top. A reacted structure lies 1.7 eV lower in r²SCAN+rVV10. Its own record lists doubts.", "r²SCAN+rVV10": -0.08, "HSE06+D3(BJ)": -0.11}, {"member": "Ru", "note": "A reacted structure lies 0.8 eV lower in r²SCAN+rVV10. Its own record lists doubts.", "r²SCAN+rVV10": 0.02, "PBEsol": -0.01, "rev-vdW-DF2": 0.02, "HSE06+D3(BJ)": 0.03}, {"member": "Sb", "r²SCAN+rVV10": 0.05, "PBEsol": 0.01, "rev-vdW-DF2": 0.05, "HSE06+D3(BJ)": 0.1}, {"member": "Sn", "note": "Its flat form's atoms differ in height by 1.1 Å, so that form isn't a level layer. Its own record lists doubts.", "r²SCAN+rVV10": 0.01, "PBEsol": -0.01, "rev-vdW-DF2": 0.01, "HSE06+D3(BJ)": 0.03}, {"member": "Ta", "note": "Its heaped form reaches 1.6 Å deeper than the flat one, into the surface or a hollow of it, and so isn't a mound on top. A reacted structure lies 3.1 eV lower in r²SCAN+rVV10. Its own record lists doubts.", "r²SCAN+rVV10": 1.37, "PBEsol": 0.94, "rev-vdW-DF2": 1.16, "HSE06+D3(BJ)": 1.29}, {"member": "Ti", "note": "Its flat form's atoms differ in height by 1.0 Å, so that form isn't a level layer. A reacted structure lies 1.4 eV lower in r²SCAN+rVV10. Its own record lists doubts.", "r²SCAN+rVV10": 1.67, "HSE06+D3(BJ)": 1.65}, {"member": "W", "note": "Its flat form's atoms differ in height by 1.1 Å, so that form isn't a level layer. A reacted structure lies 0.8 eV lower in r²SCAN+rVV10. Its own record lists doubts.", "r²SCAN+rVV10": 0.75, "rev-vdW-DF2": 0.79, "HSE06+D3(BJ)": 0.49}], "agreement": {"margin": 0.05, "all methods": {"on_each_member's_sign": {"agree": 8, "disagree": 0, "too_close_to_tell": 8}, "on_each_pair's_order": {"agree": 88, "disagree": 7, "too_close_to_tell": 25}}, "HSE06+D3(BJ) against r²SCAN+rVV10": {"on_each_member's_sign": {"agree": 10, "disagree": 0, "too_close_to_tell": 6}, "on_each_pair's_order": {"agree": 93, "disagree": 6, "too_close_to_tell": 21}, "mean_difference": -0.0669, "mean_absolute_difference_as_percent_of_the_mean_size": 23.4, "mean_absolute_difference_in_changes_between_members_as_percent_of_their_mean_size": 23.9}, "PBEsol against r²SCAN+rVV10": {"on_each_member's_sign": {"agree": 9, "disagree": 0, "too_close_to_tell": 4}, "on_each_pair's_order": {"agree": 68, "disagree": 0, "too_close_to_tell": 10}, "mean_difference": -0.0146, "mean_absolute_difference_as_percent_of_the_mean_size": 29.6, "mean_absolute_difference_in_changes_between_members_as_percent_of_their_mean_size": 33.7}, "rev-vdW-DF2 against r²SCAN+rVV10": {"on_each_member's_sign": {"agree": 6, "disagree": 0, "too_close_to_tell": 5}, "on_each_pair's_order": {"agree": 43, "disagree": 0, "too_close_to_tell": 12}, "mean_difference": -0.0664, "mean_absolute_difference_as_percent_of_the_mean_size": 26.5, "mean_absolute_difference_in_changes_between_members_as_percent_of_their_mean_size": 27.4}}}, {"quantity": "binding per atom, against lone adatoms, in eV", "methods_and_checks": ["Slab DFT in our DFT code, on the lowest flat and heaped clusters that a search with learned potentials and DFT found. Each semilocal method relaxed those, and any hybrid's or VASP's values are single points. A positive binding is a gain. One that breaks or much stretches a bond of the slab counts as reacted, and is used only where no other was found, or where most clusters react. A cluster is heaped if an atom sits on top of others, or stands over 1.2 Å above one and clearly further from the slab, so an upright one counts. Any other is called flat, and can be tilted, puckered or even three-dimensional. Either may be a saddle. This method missed our own marks against measurements. In r²SCAN+rVV10, dimers' binding on metals had a median error of 47% (0.09 eV; always guessing the measured median gives 34%), too strong in 6 of 14, with the right sign in 10 of 11 changes over 0.1 eV. Lone atoms' binding, nearly all on metals, had a median error of 26% (0.53 eV; always guessing the measured median gives 15%), too strong in 21 of 26, with the right sign in 48 of 62 changes over 0.1 eV. Whether the flat cluster of six is the lower gave the observed wetting in 50 of 59 pairs, and wrongly said 'wets' in 9 and 'does not wet' in 0, while guessing that metals alone are wetted gets 50. No nitride, silica or passivated face was among these. The search can miss a form's lowest cluster, and the slab, its mesh or a sheet's cell can be too small. A search of twice the effort from another seed, on 25 random pairs whose surface mostly stays intact, ended over 0.1 eV lower for 8 of 129 structures and as much higher for 1 (by at most 1.2 eV, or 11% of that one's binding against free atoms). It found 6 forms that the first hadn't, and missed 3. With a denser mesh (and a metal one layer thicker) or a wider sheet, the binding per atom of 12 clusters of four against free atoms moved by at most 0.09 eV (2%). Heaped less flat moved by at most 0.11 eV (10% of its mean size), but for one case whose new search missed the lowest heap, by 2.0 eV."], "members": [{"member": "Ag", "r²SCAN+rVV10": 0.89, "PBEsol": 1.0, "rev-vdW-DF2": 0.87, "HSE06+D3(BJ)": 0.75}, {"member": "Al", "note": "A reacted structure lies 1.5 eV lower in r²SCAN+rVV10. Its own record lists doubts.", "r²SCAN+rVV10": 0.73, "PBEsol": 0.78, "rev-vdW-DF2": 0.66, "HSE06+D3(BJ)": 0.68}, {"member": "Au", "r²SCAN+rVV10": 1.24, "PBEsol": 1.39, "rev-vdW-DF2": 1.21, "HSE06+D3(BJ)": 1.1}, {"member": "Co", "note": "Its flat form's atoms differ in height by 1.3 Å, so that form isn't a level layer.", "r²SCAN+rVV10": 1.16, "PBEsol": 1.82, "rev-vdW-DF2": 1.44, "HSE06+D3(BJ)": 0.75}, {"member": "Cu", "r²SCAN+rVV10": 1.23, "PBEsol": 1.34, "rev-vdW-DF2": 1.15, "HSE06+D3(BJ)": 0.96}, {"member": "Fe", "note": "Its flat form's atoms differ in height by 1.0 Å, so that form isn't a level layer. A reacted structure lies 0.4 eV lower in r²SCAN+rVV10. Its own record lists doubts.", "r²SCAN+rVV10": 1.12, "PBEsol": 1.73, "rev-vdW-DF2": 1.31, "HSE06+D3(BJ)": 0.43}, {"member": "In", "r²SCAN+rVV10": 0.6, "PBEsol": 0.65, "rev-vdW-DF2": 0.55, "HSE06+D3(BJ)": 0.55}, {"member": "Ir", "note": "A reacted structure lies 0.8 eV lower in r²SCAN+rVV10. Its own record lists doubts.", "r²SCAN+rVV10": 1.67, "PBEsol": 1.54, "HSE06+D3(BJ)": 1.55}, {"member": "Mg", "r²SCAN+rVV10": 0.06, "PBEsol": 0.08, "rev-vdW-DF2": 0.02, "HSE06+D3(BJ)": 0.06}, {"member": "Mn", "note": "A reacted structure lies 0.8 eV lower in r²SCAN+rVV10. Its own record lists doubts.", "r²SCAN+rVV10": 0.54, "PBEsol": 0.86, "rev-vdW-DF2": 0.5, "HSE06+D3(BJ)": 0.03}, {"member": "Mo", "note": "Its own record lists doubts.", "r²SCAN+rVV10": 1.28, "PBEsol": 2.33, "rev-vdW-DF2": 2.19, "HSE06+D3(BJ)": 1.14}, {"member": "Nb", "note": "Its flat form's atoms differ in height by 1.0 Å, so that form isn't a level layer. A reacted structure lies 1.0 eV lower in r²SCAN+rVV10. Its own record lists doubts.", "r²SCAN+rVV10": 2.0, "PBEsol": 2.8, "rev-vdW-DF2": 2.57, "HSE06+D3(BJ)": 1.9}, {"member": "Ni", "note": "In r²SCAN+rVV10 the lone adatom has sunk into the surface, while 2 of the 2 atoms of the cluster that the energies use lie over 1.5 Å higher. So its bindings against lone adatoms include the cost of bringing those up, and don't say how atoms bind when they meet on top of the surface. Its flat form's atoms differ in height by 1.0 Å, so that form isn't a level layer. Its own record lists doubts.", "r²SCAN+rVV10": 0.73, "PBEsol": 0.26, "rev-vdW-DF2": 0.46, "HSE06+D3(BJ)": 1.02}, {"member": "Pd", "note": "Its own record lists doubts.", "r²SCAN+rVV10": 0.34, "PBEsol": 0.33, "rev-vdW-DF2": 0.41, "HSE06+D3(BJ)": 0.35}, {"member": "Re", "note": "Its heaped form reaches 1.7 Å deeper than the flat one, into the surface or a hollow of it, and so isn't a mound on top. A reacted structure lies 1.7 eV lower in r²SCAN+rVV10. Its own record lists doubts.", "r²SCAN+rVV10": 1.67, "HSE06+D3(BJ)": 1.06}, {"member": "Rh", "note": "Its flat form's atoms differ in height by 0.9 Å, so that form isn't a level layer. A reacted structure lies 0.7 eV lower in r²SCAN+rVV10. Its own record lists doubts.", "r²SCAN+rVV10": 0.65, "PBEsol": 0.6, "rev-vdW-DF2": 0.89, "HSE06+D3(BJ)": 0.63}, {"member": "Ru", "note": "A reacted structure lies 0.8 eV lower in r²SCAN+rVV10. Its own record lists doubts.", "r²SCAN+rVV10": 1.13, "HSE06+D3(BJ)": 0.97}, {"member": "Sb", "r²SCAN+rVV10": 1.38, "PBEsol": 1.75, "rev-vdW-DF2": 1.62, "HSE06+D3(BJ)": 1.35}, {"member": "Sn", "note": "Its flat form's atoms differ in height by 1.1 Å, so that form isn't a level layer. Its own record lists doubts.", "r²SCAN+rVV10": 1.13, "PBEsol": 1.3, "rev-vdW-DF2": 1.19, "HSE06+D3(BJ)": 1.1}, {"member": "Ta", "note": "Its heaped form reaches 1.6 Å deeper than the flat one, into the surface or a hollow of it, and so isn't a mound on top. A reacted structure lies 3.1 eV lower in r²SCAN+rVV10. Its own record lists doubts.", "r²SCAN+rVV10": 2.77, "PBEsol": 3.4, "rev-vdW-DF2": 2.94, "HSE06+D3(BJ)": 2.36}, {"member": "Ti", "note": "Its flat form's atoms differ in height by 1.0 Å, so that form isn't a level layer. A reacted structure lies 1.4 eV lower in r²SCAN+rVV10. Its own record lists doubts.", "r²SCAN+rVV10": 1.62, "PBEsol": 2.43, "rev-vdW-DF2": 2.12, "HSE06+D3(BJ)": 1.24}, {"member": "W", "note": "Its flat form's atoms differ in height by 1.1 Å, so that form isn't a level layer. A reacted structure lies 0.8 eV lower in r²SCAN+rVV10. Its own record lists doubts.", "r²SCAN+rVV10": 2.16, "PBEsol": 3.18, "rev-vdW-DF2": 2.89, "HSE06+D3(BJ)": 1.84}, {"member": "Zn", "r²SCAN+rVV10": 0.04, "PBEsol": 0.06, "rev-vdW-DF2": 0.0, "HSE06+D3(BJ)": 0.02}], "agreement": {"margin": 0.04, "all methods": {"on_each_member's_sign": {"agree": 20, "disagree": 0, "too_close_to_tell": 3}, "on_each_pair's_order": {"agree": 194, "disagree": 40, "too_close_to_tell": 19}}, "HSE06+D3(BJ) against r²SCAN+rVV10": {"on_each_member's_sign": {"agree": 21, "disagree": 0, "too_close_to_tell": 2}, "on_each_pair's_order": {"agree": 217, "disagree": 16, "too_close_to_tell": 20}, "mean_difference": -0.187, "mean_absolute_difference_as_percent_of_the_mean_size": 18.7, "mean_absolute_difference_in_changes_between_members_as_percent_of_their_mean_size": 34.0}, "PBEsol against r²SCAN+rVV10": {"on_each_member's_sign": {"agree": 20, "disagree": 0, "too_close_to_tell": 1}, "on_each_pair's_order": {"agree": 182, "disagree": 19, "too_close_to_tell": 9}, "mean_difference": 0.3, "mean_absolute_difference_as_percent_of_the_mean_size": 32.6, "mean_absolute_difference_in_changes_between_members_as_percent_of_their_mean_size": 59.6}, "rev-vdW-DF2 against r²SCAN+rVV10": {"on_each_member's_sign": {"agree": 18, "disagree": 0, "too_close_to_tell": 2}, "on_each_pair's_order": {"agree": 170, "disagree": 9, "too_close_to_tell": 11}, "mean_difference": 0.166, "mean_absolute_difference_as_percent_of_the_mean_size": 21.2, "mean_absolute_difference_in_changes_between_members_as_percent_of_their_mean_size": 42.4}}}, {"quantity": "energy per atom over the bulk metal, in eV", "methods_and_checks": ["Slab DFT in our DFT code, on the lowest flat and heaped clusters that a search with learned potentials and DFT found. Each semilocal method relaxed those, and any hybrid's or VASP's values are single points. A positive binding is a gain. One that breaks or much stretches a bond of the slab counts as reacted, and is used only where no other was found, or where most clusters react. A cluster is heaped if an atom sits on top of others, or stands over 1.2 Å above one and clearly further from the slab, so an upright one counts. Any other is called flat, and can be tilted, puckered or even three-dimensional. Either may be a saddle. This method missed our own marks against measurements. In r²SCAN+rVV10, dimers' binding on metals had a median error of 47% (0.09 eV; always guessing the measured median gives 34%), too strong in 6 of 14, with the right sign in 10 of 11 changes over 0.1 eV. Lone atoms' binding, nearly all on metals, had a median error of 26% (0.53 eV; always guessing the measured median gives 15%), too strong in 21 of 26, with the right sign in 48 of 62 changes over 0.1 eV. Whether the flat cluster of six is the lower gave the observed wetting in 50 of 59 pairs, and wrongly said 'wets' in 9 and 'does not wet' in 0, while guessing that metals alone are wetted gets 50. No nitride, silica or passivated face was among these. The search can miss a form's lowest cluster, and the slab, its mesh or a sheet's cell can be too small. A search of twice the effort from another seed, on 25 random pairs whose surface mostly stays intact, ended over 0.1 eV lower for 8 of 129 structures and as much higher for 1 (by at most 1.2 eV, or 11% of that one's binding against free atoms). It found 6 forms that the first hadn't, and missed 3. With a denser mesh (and a metal one layer thicker) or a wider sheet, the binding per atom of 12 clusters of four against free atoms moved by at most 0.09 eV (2%). Heaped less flat moved by at most 0.11 eV (10% of its mean size), but for one case whose new search missed the lowest heap, by 2.0 eV."], "members": [{"member": "Ag", "r²SCAN+rVV10": 2.04, "PBEsol": 2.04, "rev-vdW-DF2": 1.74}, {"member": "Al", "note": "A reacted structure lies 1.5 eV lower in r²SCAN+rVV10. Its own record lists doubts.", "r²SCAN+rVV10": 2.77, "PBEsol": 2.87, "rev-vdW-DF2": 2.43}, {"member": "Au", "r²SCAN+rVV10": 2.23, "PBEsol": 2.24, "rev-vdW-DF2": 1.97}, {"member": "Co", "note": "Its flat form's atoms differ in height by 1.3 Å, so that form isn't a level layer.", "r²SCAN+rVV10": 3.46, "PBEsol": 3.84, "rev-vdW-DF2": 3.58}, {"member": "Cu", "r²SCAN+rVV10": 2.67, "PBEsol": 2.65, "rev-vdW-DF2": 2.3}, {"member": "Fe", "note": "Its flat form's atoms differ in height by 1.0 Å, so that form isn't a level layer. A reacted structure lies 0.4 eV lower in r²SCAN+rVV10. Its own record lists doubts.", "r²SCAN+rVV10": 3.57, "PBEsol": 3.83, "rev-vdW-DF2": 3.56}, {"member": "Ir", "note": "A reacted structure lies 0.8 eV lower in r²SCAN+rVV10. Its own record lists doubts.", "r²SCAN+rVV10": 5.04, "PBEsol": 5.34, "rev-vdW-DF2": 5.0}, {"member": "Mg", "r²SCAN+rVV10": 1.63, "PBEsol": 1.59, "rev-vdW-DF2": 1.22}, {"member": "Mo", "note": "Its own record lists doubts.", "r²SCAN+rVV10": 4.5, "PBEsol": 4.74, "rev-vdW-DF2": 4.38}, {"member": "Nb", "note": "Its flat form's atoms differ in height by 1.0 Å, so that form isn't a level layer. A reacted structure lies 1.0 eV lower in r²SCAN+rVV10. Its own record lists doubts.", "r²SCAN+rVV10": 4.31, "PBEsol": 4.49, "rev-vdW-DF2": 4.32}, {"member": "Ni", "note": "Its flat form's atoms differ in height by 1.0 Å, so that form isn't a level layer. Its own record lists doubts.", "r²SCAN+rVV10": 3.28, "PBEsol": 3.53, "rev-vdW-DF2": 3.3}, {"member": "Pd", "note": "Its own record lists doubts.", "r²SCAN+rVV10": 3.13, "PBEsol": 3.18, "rev-vdW-DF2": 3.02}, {"member": "Re", "note": "Its heaped form reaches 1.7 Å deeper than the flat one, into the surface or a hollow of it, and so isn't a mound on top. A reacted structure lies 1.7 eV lower in r²SCAN+rVV10. Its own record lists doubts.", "r²SCAN+rVV10": 6.11}, {"member": "Rh", "note": "Its flat form's atoms differ in height by 0.9 Å, so that form isn't a level layer. A reacted structure lies 0.7 eV lower in r²SCAN+rVV10. Its own record lists doubts.", "r²SCAN+rVV10": 4.27, "PBEsol": 4.63, "rev-vdW-DF2": 4.23}, {"member": "Ru", "note": "A reacted structure lies 0.8 eV lower in r²SCAN+rVV10. Its own record lists doubts.", "r²SCAN+rVV10": 5.02, "PBEsol": 5.46, "rev-vdW-DF2": 5.03}, {"member": "Ta", "note": "Its heaped form reaches 1.6 Å deeper than the flat one, into the surface or a hollow of it, and so isn't a mound on top. A reacted structure lies 3.1 eV lower in r²SCAN+rVV10. Its own record lists doubts.", "r²SCAN+rVV10": 5.31, "PBEsol": 5.44, "rev-vdW-DF2": 5.14}, {"member": "Ti", "note": "Its flat form's atoms differ in height by 1.0 Å, so that form isn't a level layer. A reacted structure lies 1.4 eV lower in r²SCAN+rVV10. Its own record lists doubts.", "r²SCAN+rVV10": 3.0, "PBEsol": 3.16, "rev-vdW-DF2": 2.99}, {"member": "W", "note": "Its flat form's atoms differ in height by 1.1 Å, so that form isn't a level layer. A reacted structure lies 0.8 eV lower in r²SCAN+rVV10. Its own record lists doubts.", "r²SCAN+rVV10": 5.94, "PBEsol": 5.89, "rev-vdW-DF2": 5.62}, {"member": "Zn", "r²SCAN+rVV10": 1.51, "PBEsol": 1.49, "rev-vdW-DF2": 0.99}], "agreement": {"margin": 0.04, "all methods": {"on_each_member's_sign": {"agree": 18, "disagree": 0}, "on_each_pair's_order": {"agree": 148, "disagree": 1, "too_close_to_tell": 4}}, "PBEsol against r²SCAN+rVV10": {"on_each_member's_sign": {"agree": 18, "disagree": 0}, "on_each_pair's_order": {"agree": 148, "disagree": 0, "too_close_to_tell": 5}, "mean_difference": 0.152, "mean_absolute_difference_as_percent_of_the_mean_size": 4.7, "mean_absolute_difference_in_changes_between_members_as_percent_of_their_mean_size": 12.0}, "rev-vdW-DF2 against r²SCAN+rVV10": {"on_each_member's_sign": {"agree": 18, "disagree": 0}, "on_each_pair's_order": {"agree": 149, "disagree": 0, "too_close_to_tell": 4}, "mean_difference": -0.159, "mean_absolute_difference_as_percent_of_the_mean_size": 5.0, "mean_absolute_difference_in_changes_between_members_as_percent_of_their_mean_size": 13.8}}}]}